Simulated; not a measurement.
{"material": "Aea2 Si₂CN₄(100) on Pm-3m Ca₃SnO(110)", "family": "junctions of semiconductors and insulators", "design": {"substrate": "Ca3SnO", "film": "Si2CN4", "fit": 1}, "method": "One abrupt interface between two stoichiometric slabs in vacuum, at 0 K, with the film strained to the substrate. Indices are on the axes of each space group's standard setting. Each crystal was relaxed beforehand in r²SCAN+rVV10 in VASP. The learned potential PET-MAD ranked its faces and endings, and with D3 chose the arrangement, and but for magnetic metals and some other magnets set the film's thinning and inner displacements and each slab's far face, which DFT holds as they are. r²SCAN+rVV10 in our DFT code (PAW, 480 eV, dipole correction) relaxed up to 6 Å on each side of the interface, and the same atoms of each slab alone, for up to three pairs of endings. The values are those of the pair with the highest work of separation less the cost of its two cuts, which is the potential's less what the bare slabs gain in DFT. Band edges are those of the unstrained bulk crystals in HSE06, plus any spin–orbit shift from r²SCAN in VASP, lined up by the atoms' potentials in each slab's middle, and followed to the interface along any field there.", "check_against_measurements": {"summary": "The valence offsets were compared with published measurements on 103 pairs, whatever face was measured, and the conduction offsets on 40, many of them derived from measured gaps. They were 0.91 and 0.93 eV off (root mean square). Half of the valence offsets were within 0.38 eV, but 19 missed by over 1 eV, and the worst by 3.9 eV. Sorted afterwards, those with a face that is said to be made neutral by a partly filled plane, or with a warning of a field, did no better than predicting no change, and those with a gap of over 6 eV were about 1.2 eV off. The work and the dipole are unchecked. About a fifth of the library was added after this comparison: most of its magnets, ordered alloys and semimetals, every crystal of over 24 atoms, and those with Pr, Nd or a noble gas.", "properties": {"valence offset": {"bar": "missed, with a mean error in a change of 0.92 eV, against a bar of 0.35 and 1.76 for predicting no change", "least_change_taken_as_resolved": "0.95 eV"}, "conduction offset": {"bar": "missed, with a mean error in a change of 0.70 eV, against a bar of 0.35 and 1.42 for predicting no change", "least_change_taken_as_resolved": "0.95 eV"}}}, "known_limit": "Our DFT code often warns that a k-mesh, which is shifted off Γ, lacks the crystal's symmetry. For 107 bulk crystals with that warning, the HSE06 gaps were within 0.1 eV of VASP's. Its effect on the slabs is untested.", "warnings": ["Nothing tests how far the two crystals would react in time, or whether this interface could be grown. Other faces, endings or oxygen contents can give very different values."], "caution": "Some of these results are doubtful; see the notes after them.", "substrate": {"formula": "Ca3SnO", "space_group": "Pm-3m", "lattice_lengths_A": [4.809, 4.809, 4.809], "face": "(110)", "cells_in_the_ending": 1, "outer_planes_before_relaxing": "Ca, CaSnO at 1.7 Å (the cut goes through a plane of Ca₂, and leaves it partly filled, with Ca)", "on_the_relaxed_bare_face": "each element's outermost atom lies at a depth of 0.0 Å for Ca, 1.4 Å for O and 1.4 Å for Sn", "hse06_gap_eV": 0.24, "r2scan_rvv10_gap_without_spin_orbit_coupling_eV": 0.12, "spin_orbit_coupling_included": true, "bare_ionisation_energy_eV": 1.86, "bare_electron_affinity_eV": 1.62}, "film": {"formula": "Si2CN4", "space_group": "Aea2", "lattice_lengths_A": [5.447, 13.937, 4.835], "face": "(100)", "cells_in_the_ending": 1, "outer_planes_before_relaxing": "SiN, CN₂ at 0.7 Å, SiN at 1.3 Å, SiN at 2.8 Å", "on_the_relaxed_bare_face": "each element's outermost atom lies at a depth of 0.0 Å for N, 0.2 Å for C and 0.4 Å for Si", "note": "The lattice lengths are the unstrained crystal's, and the bare levels the strained film's.", "hse06_gap_eV": 5.77, "r2scan_rvv10_gap_without_spin_orbit_coupling_eV": 4.9, "spin_orbit_coupling_included": false, "bare_ionisation_energy_eV": 7.64, "bare_electron_affinity_eV": 1.87}, "fit": "2 cells of Si₂CN₄(100) on 2 of Ca₃SnO(110), with [001] along [001], in 65.4 Å² and 168 atoms; the film is strained by −0.5% and −2.4% in the plane and +2.2% along its normal", "values": {"valence_offset_eV": -3.8, "conduction_offset_eV": 1.73, "work_of_separation_J_per_m2": 1.39, "shortest_distance_across_A": 2.43, "interface_dipole_eV": 1.98, "alignment": "straddling (type I), with the lower conduction edge in Ca₃SnO and the higher valence edge in Ca₃SnO"}, "standard_errors": {}, "definitions": {"valence_offset_eV": "The film's valence edge less the substrate's.", "conduction_offset_eV": "The film's conduction edge less the substrate's.", "work_of_separation_J_per_m2": "The energy to part the interface into two relaxed slabs, with the film still strained.", "shortest_distance_across_A": "The shortest distance between an atom of the substrate and one of the film.", "interface_dipole_eV": "How far joining raises the film's levels against the substrate's, from where a common vacuum level puts them."}, "search": ["the learned potential PET-MAD, with D3's dispersion, relaxed 32 placings, and has a work of separation of 1.46 J/m² for this one", "Ca₃SnO ends, before relaxing and in one cell of its face, in Ca, CaSnO at 1.7 Å (the cut goes through a plane of Ca₂, and leaves it partly filled, with Ca)", "Si₂CN₄ ends, before relaxing and in one cell of its face, in SiN, CN₂ at 0.7 Å, SiN at 1.3 Å, SiN at 2.8 Å"], "other_endings": [], "bonding": "shortest distance across 2.43 Å (N–Ca, the film's atom first); contacts within 1.17 times their covalent radii and 0.7 Å of both atoms' shortest: N–Ca 12.2 per nm² at 2.43–2.79 Å, C–Ca 3.1 per nm² at 2.55–2.56 Å, Si–Sn 3.1 per nm² at 2.68–2.70 Å, Si–Ca 3.1 per nm² at 2.91–3.07 Å", "structure": {"cell_A": [[4.809, 0.0, 0.0], [0.0, 13.601, 0.0], [0.0, 0.0, 56.0]], "symbols": "Ca Ca Sn O Ca Ca Ca Sn O Ca Ca Ca Sn O Ca Ca Ca Sn O Ca Ca Ca Sn O Ca Ca Ca Sn O Ca Ca Ca Sn O Ca Ca Ca Sn O Ca Ca Ca Sn O Ca Ca Ca Sn O Ca Ca Ca Sn O Ca Ca Ca Sn O Ca Ca Ca Sn O Ca Ca Ca Sn O Ca N Si N C N Si N N Si N C N Si N N Si N C N Si N N Si N C N Si N N Si N C N Si N N Si N C N Si N N Si N C N Si N N Si N C N Si N N Si N C N Si N N Si N C N Si N N Si N C N Si N N Si N C N Si N N Si N C N Si N N Si N C N Si N", "substrate_atoms": 70, "positions_from_the_learned_potential_A": [[2.4, 5.44, 7.2], [4.81, 3.31, 8.51], [4.8, 13.53, 8.6], [2.4, 3.6, 8.55], [2.4, 1.62, 10.04], [2.4, 5.02, 10.38], [4.81, 0.03, 11.94], [4.81, 3.36, 11.96], [2.4, 13.6, 11.97], [2.4, 5.1, 13.63], [2.4, 1.7, 13.63], [0.0, 3.4, 15.33], [0.0, 0.0, 15.33], [2.4, 3.4, 15.33], [2.4, 1.7, 17.03], [2.4, 5.1, 17.03], [0.0, 0.0, 18.73], [0.0, 3.4, 18.73], [2.4, 0.0, 18.73], [2.4, 5.1, 20.43], [2.4, 1.7, 20.43], [0.0, 3.4, 22.13], [0.0, 0.0, 22.13], [2.4, 3.4, 22.13], [2.4, 1.7, 23.83], [2.4, 5.1, 23.83], [0.05, 0.01, 25.55], [4.72, 3.38, 25.48], [2.47, 0.0, 25.51], [2.18, 4.99, 27.11], [2.34, 1.71, 27.33], [4.54, 3.19, 29.09], [0.33, 13.47, 28.84], [2.07, 3.52, 28.81], [1.91, 5.38, 30.36], [2.4, 12.25, 7.2], [4.81, 10.11, 8.51], [4.8, 6.73, 8.6], [2.4, 10.4, 8.55], [2.4, 8.42, 10.04], [2.4, 11.82, 10.38], [4.81, 6.83, 11.94], [4.81, 10.16, 11.96], [2.4, 6.8, 11.97], [2.4, 11.9, 13.63], [2.4, 8.5, 13.63], [0.0, 10.2, 15.33], [0.0, 6.8, 15.33], [2.4, 10.2, 15.33], [2.4, 8.5, 17.03], [2.4, 11.9, 17.03], [0.0, 6.8, 18.73], [0.0, 10.2, 18.73], [2.4, 6.8, 18.73], [2.4, 11.9, 20.43], [2.4, 8.5, 20.43], [0.0, 10.2, 22.13], [0.0, 6.8, 22.13], [2.4, 10.2, 22.13], [2.4, 8.5, 23.83], [2.4, 11.9, 23.83], [4.76, 6.84, 25.5], [0.07, 10.19, 25.51], [2.33, 6.81, 25.46], [2.64, 11.82, 27.3], [2.48, 8.54, 27.26], [0.31, 9.8, 29.15], [4.35, 6.59, 28.72], [2.79, 10.22, 28.89], [3.21, 11.91, 30.73], [3.17, 9.53, 48.8], [1.65, 9.79, 48.38], [0.84, 11.23, 48.51], [1.13, 12.42, 48.56], [3.72, 6.79, 48.63], [3.87, 8.33, 47.89], [0.74, 8.6, 47.6], [3.17, 8.2, 46.27], [1.49, 7.88, 46.2], [1.17, 6.21, 46.19], [3.66, 11.89, 45.76], [3.69, 10.76, 45.35], [3.91, 9.11, 45.01], [0.76, 8.68, 44.86], [3.18, 8.77, 43.49], [1.51, 9.13, 43.38], [1.23, 10.76, 43.13], [1.27, 11.9, 42.81], [3.65, 6.25, 42.49], [3.92, 7.88, 42.22], [0.78, 8.24, 42.11], [3.18, 8.23, 40.71], [1.52, 7.87, 40.6], [1.24, 6.24, 40.34], [3.66, 11.9, 40.01], [3.63, 10.75, 39.7], [3.92, 9.13, 39.44], [0.77, 8.76, 39.33], [3.18, 8.77, 37.92], [1.51, 9.13, 37.82], [1.23, 10.76, 37.56], [1.27, 11.9, 37.24], [3.65, 6.25, 36.93], [3.92, 7.88, 36.65], [0.78, 8.24, 36.54], [3.21, 8.31, 35.13], [1.55, 7.86, 35.06], [1.35, 6.19, 34.71], [3.68, 11.88, 34.26], [3.62, 10.79, 33.7], [3.98, 9.1, 33.8], [0.86, 8.79, 33.8], [3.32, 8.51, 32.3], [1.61, 8.63, 32.24], [1.11, 10.19, 31.49], [1.01, 11.36, 31.89], [3.7, 5.76, 32.22], [4.15, 7.26, 31.33], [1.01, 7.4, 31.33], [0.77, 2.73, 48.8], [4.06, 2.99, 48.38], [3.24, 4.43, 48.51], [3.54, 5.62, 48.56], [1.32, 13.59, 48.63], [1.46, 1.53, 47.89], [3.14, 1.8, 47.6], [0.77, 1.4, 46.27], [3.89, 1.07, 46.2], [3.58, 13.01, 46.19], [1.26, 5.09, 45.76], [1.29, 3.96, 45.35], [1.51, 2.31, 45.01], [3.16, 1.88, 44.86], [0.77, 1.97, 43.49], [3.92, 2.33, 43.38], [3.63, 3.95, 43.13], [3.67, 5.1, 42.81], [1.24, 13.05, 42.49], [1.51, 1.08, 42.22], [3.18, 1.44, 42.11], [0.78, 1.43, 40.71], [3.92, 1.07, 40.6], [3.64, 13.05, 40.34], [1.26, 5.1, 40.01], [1.23, 3.95, 39.7], [1.51, 2.32, 39.44], [3.18, 1.96, 39.33], [0.77, 1.97, 37.92], [3.92, 2.33, 37.82], [3.63, 3.95, 37.56], [3.67, 5.1, 37.24], [1.24, 13.05, 36.93], [1.51, 1.08, 36.65], [3.18, 1.44, 36.54], [0.73, 1.5, 35.15], [3.89, 1.06, 35.05], [3.68, 12.98, 34.72], [1.28, 5.08, 34.27], [1.17, 3.98, 33.76], [1.42, 2.28, 33.8], [3.1, 1.94, 33.79], [0.64, 1.66, 32.36], [3.75, 1.8, 32.21], [3.64, 3.44, 31.5], [3.75, 4.58, 31.95], [0.93, 12.54, 32.08], [1.33, 0.55, 31.22], [3.0, 0.64, 31.29]], "relaxed_positions_A": [[2.4, 5.44, 7.2], [4.81, 3.31, 8.51], [4.8, 13.53, 8.6], [2.4, 3.6, 8.55], [2.4, 1.62, 10.04], [2.4, 5.02, 10.38], [4.81, 0.03, 11.94], [4.81, 3.36, 11.96], [2.4, 13.6, 11.97], [2.4, 5.1, 13.63], [2.4, 1.7, 13.63], [0.0, 3.4, 15.33], [0.0, 0.0, 15.33], [2.4, 3.4, 15.33], [2.4, 1.7, 17.03], [2.4, 5.1, 17.03], [0.0, 0.0, 18.73], [0.0, 3.4, 18.73], [2.4, 0.0, 18.73], [2.4, 5.1, 20.43], [2.4, 1.7, 20.43], [0.0, 3.4, 22.13], [0.0, 0.0, 22.13], [2.4, 3.4, 22.13], [2.4, 1.7, 23.83], [2.4, 5.1, 23.83], [0.05, 0.01, 25.53], [4.72, 3.37, 25.52], [2.47, -0.0, 25.52], [2.2, 4.97, 27.12], [2.34, 1.68, 27.33], [4.55, 3.18, 29.07], [0.38, 13.4, 28.86], [2.09, 3.48, 28.79], [1.95, 5.37, 30.36], [2.4, 12.25, 7.2], [4.81, 10.11, 8.51], [4.8, 6.73, 8.6], [2.4, 10.4, 8.55], [2.4, 8.42, 10.04], [2.4, 11.82, 10.38], [4.81, 6.83, 11.94], [4.81, 10.16, 11.96], [2.4, 6.8, 11.97], [2.4, 11.9, 13.63], [2.4, 8.5, 13.63], [0.0, 10.2, 15.33], [0.0, 6.8, 15.33], [2.4, 10.2, 15.33], [2.4, 8.5, 17.03], [2.4, 11.9, 17.03], [0.0, 6.8, 18.73], [0.0, 10.2, 18.73], [2.4, 6.8, 18.73], [2.4, 11.9, 20.43], [2.4, 8.5, 20.43], [0.0, 10.2, 22.13], [0.0, 6.8, 22.13], [2.4, 10.2, 22.13], [2.4, 8.5, 23.83], [2.4, 11.9, 23.83], [4.77, 6.82, 25.49], [0.09, 10.18, 25.54], [2.34, 6.8, 25.47], [2.61, 11.8, 27.22], [2.49, 8.5, 27.25], [0.31, 9.86, 29.09], [4.36, 6.56, 28.73], [2.73, 10.22, 28.84], [3.05, 11.92, 30.53], [3.17, 9.51, 48.85], [1.65, 9.77, 48.42], [0.84, 11.21, 48.56], [1.13, 12.4, 48.61], [3.72, 6.77, 48.67], [3.87, 8.31, 47.94], [0.74, 8.58, 47.65], [3.17, 8.18, 46.32], [1.49, 7.85, 46.25], [1.17, 6.19, 46.23], [3.66, 11.87, 45.8], [3.69, 10.74, 45.39], [3.91, 9.09, 45.06], [0.76, 8.66, 44.9], [3.17, 8.75, 43.53], [1.51, 9.1, 43.43], [1.22, 10.73, 43.17], [1.26, 11.88, 42.86], [3.64, 6.23, 42.54], [3.92, 7.85, 42.27], [0.77, 8.22, 42.15], [3.18, 8.21, 40.75], [1.51, 7.85, 40.64], [1.23, 6.22, 40.38], [3.66, 11.88, 40.06], [3.63, 10.73, 39.74], [3.92, 9.1, 39.48], [0.77, 8.73, 39.37], [3.17, 8.75, 37.97], [1.51, 9.1, 37.86], [1.22, 10.73, 37.6], [1.26, 11.88, 37.29], [3.64, 6.23, 36.97], [3.92, 7.85, 36.7], [0.77, 8.22, 36.59], [3.22, 8.27, 35.18], [1.55, 7.84, 35.09], [1.32, 6.18, 34.79], [3.67, 11.86, 34.34], [3.62, 10.75, 33.84], [3.99, 9.07, 33.84], [0.87, 8.77, 33.83], [3.34, 8.5, 32.34], [1.62, 8.64, 32.25], [1.12, 10.19, 31.51], [1.0, 11.35, 31.96], [3.69, 5.75, 32.25], [4.16, 7.25, 31.34], [1.03, 7.38, 31.39], [0.77, 2.71, 48.85], [4.05, 2.97, 48.42], [3.24, 4.41, 48.56], [3.53, 5.6, 48.61], [1.32, 13.57, 48.67], [1.46, 1.51, 47.94], [3.14, 1.77, 47.65], [0.76, 1.38, 46.32], [3.89, 1.05, 46.25], [3.57, 12.99, 46.23], [1.26, 5.07, 45.8], [1.29, 3.94, 45.39], [1.5, 2.29, 45.06], [3.16, 1.86, 44.9], [0.77, 1.95, 43.53], [3.91, 2.3, 43.43], [3.63, 3.93, 43.17], [3.67, 5.08, 42.86], [1.24, 13.03, 42.54], [1.51, 1.05, 42.27], [3.18, 1.42, 42.15], [0.78, 1.41, 40.75], [3.92, 1.05, 40.64], [3.64, 13.02, 40.38], [1.26, 5.08, 40.06], [1.22, 3.93, 39.74], [1.51, 2.3, 39.48], [3.18, 1.93, 39.37], [0.77, 1.95, 37.97], [3.91, 2.3, 37.86], [3.63, 3.93, 37.6], [3.67, 5.08, 37.29], [1.24, 13.03, 36.97], [1.51, 1.05, 36.7], [3.18, 1.42, 36.59], [0.72, 1.47, 35.21], [3.88, 1.05, 35.07], [3.66, 12.98, 34.78], [1.26, 5.06, 34.34], [1.15, 3.96, 33.84], [1.41, 2.26, 33.84], [3.09, 1.94, 33.83], [0.62, 1.65, 32.41], [3.73, 1.8, 32.23], [3.59, 3.44, 31.52], [3.73, 4.57, 32.0], [0.95, 12.53, 32.17], [1.31, 0.53, 31.27], [2.99, 0.64, 31.31]], "largest_force_eV_per_A": 0.037}, "notes_on_the_results": {"warnings": ["Ca₃SnO's bare levels, and so the dipole, are those of its partly filled plane, and may be far from a real surface's. So may the line-up, where the crystals hardly bond.", "r²SCAN all but closes Ca₃SnO's gap, so its edges are less sure."]}, "run_times": ["structure search with the learned potential PET-MAD and D3 (168 atoms): 534 s on 16 vCPUs (Intel Xeon).", "r²SCAN+rVV10 potentials and edges of a bulk crystal in our DFT code, 2 runs (5 to 14 atoms): 4 to 5 s each on 16 vCPUs (AMD EPYC).", "HSE06 band edges of a bulk crystal in our DFT code, 2 runs (5 to 14 atoms): 8 to 16 s each on 16 vCPUs (AMD EPYC).", "r²SCAN+rVV10 relaxation of a slab in our DFT code, 3 runs (70 to 168 atoms): 79 to 925 s each on 16 vCPUs (AMD EPYC).", "r²SCAN+rVV10 single point of a slab in our DFT code, 3 runs (70 to 168 atoms): 75 to 276 s each on 16 vCPUs (AMD EPYC, Intel Xeon)."]}